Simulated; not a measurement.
{"title": "Ordered monolayers of R–SH (R = ethyl) on bare monoclinic ZrO₂(-111)", "method": "Plane-wave PAW DFT in VASP 6.6.1, at 0 K with no vibrations. rev-vdW-DF2 relaxed the structures, and r²SCAN+rVV10, optB88-vdW and BEEF-vdW are single points on those. The three vdW-DFs use VASP's recommended PAW datasets at 500 eV, and r²SCAN+rVV10 harder ones at 600 eV. The single points have real-space projectors, a dipole correction and on a metal a finer mesh of k-points than the relaxations. Smearing is Gaussian, of 0.15 eV on a metal and otherwise 0.03, and energies are extrapolated to none. At each density, rigid molecules with extended chains were packed from random starts, the learned potential PET-MAD-S with D3 relaxed and varied the best of those, and DFT relaxed the lowest few. The free molecule is the lowest of up to four conformers, with its chain extended. A second search on the potential began from the lowest arrangements of the heads and their protons that it had found with ethyl tails.", "known_errors": "This kind of calculation missed our marks against measured monolayers, each of which was compared at its measured density, or else at the one with the lowest energy per molecule. For 33 layers the change of work function was off by 0.5 to 0.6 eV (69 to 87%, by the functional), mostly too negative, which is about as poor as guessing one value. Only 8 of those were measured from a clean face, and there rev-vdW-DF2 was off by 0.4 eV (56%). The tilts of 22 were off by 23° (109%), mostly too large. The thicknesses of 13 were off by 18%, and the densities of 18 by 19%, both mostly too small. The energies are unchecked. A second, harder search of 55 random layers found a packing over 0.1 eV lower for 3 of them, by up to 0.3 eV (16%). It moved their changes of work function, which depend strongly on the packing, by about 0.14 eV (12%) on average, and by up to 1.6 eV. Finer k-points moved 16 layers' energies by at most 0.02 eV (0.3% on average). The layer is a perfect crystal with at most three molecules in its cell, on a flat face. So small a cell can space the heads unevenly, which overstates a layer's crowding. A real layer has disordered chains, domains and pinholes, and may rebuild the face, as thiolates do on Cu, Ag and Au by binding adatoms. The search started from the stated form of the head, with acidic protons free to move, so another form may be lower. No barrier to forming the layer, or to its falling apart, was calculated. The energies leave out the entropy that a gas loses on binding, and any solvent, so they don't by themselves say which density forms. ", "face": {"name": "bare monoclinic ZrO₂(-111)", "made": "The slab was cut from the bulk crystal, with 3 trilayers, of which the lowest is held. Its back is bare and relaxed. It keeps the lattice constants of r²SCAN+rVV10, and was relaxed again in each layer's own cell."}, "molecule": {"formula": "C₂H₆S", "smiles": "SCC", "R": "ethyl"}, "equation": "R–SH → RS* + H*", "notation": "* marks what is on the face, and a negative energy is downhill from the clean face and the gas. The H* is on one of the face's anions. A tilt is from the face's normal, and the thickness runs from the clean face's highest atom to each molecule's highest, both other than H, and is averaged over the cell's molecules. The change of work function is that of the vacuum level over the face, against that under the slab. It leaves out band bending.", "layers": [{"molecules_per_nm²": 4.51, "area_per_molecule_Å²": 22.2, "molecules_in_the_cell": 2, "k_points": "3×3", "energy_of_the_equation_per_molecule_eV": {"rev-vdW-DF2": -1.21, "r²SCAN+rVV10": -1.35, "optB88-vdW": -1.31, "BEEF-vdW": -0.81}, "energy_per_area_in_rev-vdW-DF2_eV_per_nm²": -5.4, "change_of_work_function_eV": {"rev-vdW-DF2": -1.44, "r²SCAN+rVV10": -1.44, "optB88-vdW": -1.43, "BEEF-vdW": -1.35}, "thickness_Å": 3.8, "each_molecule's_bonds_to_the_face_Å": ["S–Zr 2.90", "S–Zr 2.75, S–Zr 2.79"], "packings_relaxed_with_the_potential": 362, "DFT's_other_packings_above_it_eV_per_molecule": [0.02, 0.06], "notes_on_the_results": {"doubts": ["Protons moved as it relaxed. In each cell the molecules have given 1 to the face, where by the equation they give 2. The values are of the relaxed structure."]}}, {"molecules_per_nm²": 2.25, "area_per_molecule_Å²": 44.3, "molecules_in_the_cell": 1, "k_points": "3×3", "energy_of_the_equation_per_molecule_eV": {"rev-vdW-DF2": -1.53, "r²SCAN+rVV10": -1.76, "optB88-vdW": -1.61, "BEEF-vdW": -1.04}, "energy_per_area_in_rev-vdW-DF2_eV_per_nm²": -3.4, "change_of_work_function_eV": {"rev-vdW-DF2": -0.77, "r²SCAN+rVV10": -0.73, "optB88-vdW": -0.75, "BEEF-vdW": -0.68}, "thickness_Å": 2.4, "each_molecule's_bonds_to_the_face_Å": ["S–Zr 2.72, S–Zr 2.75"], "packings_relaxed_with_the_potential": 157, "DFT's_other_packings_above_it_eV_per_molecule": [0.0, 0.1, 0.1, 0.16]}], "between_the_densities": {"molecules_per_nm²_with_the_lowest_energy_per_molecule": {"rev-vdW-DF2": 2.25, "r²SCAN+rVV10": 2.25, "optB88-vdW": 2.25, "BEEF-vdW": 2.25}, "one_density_is_within_0.05_eV_of_the_lowest_in_every_method": true, "energy_of_each_added_molecule_eV": {"from 2.25 to 4.51 per nm²": {"rev-vdW-DF2": -0.9, "r²SCAN+rVV10": -1.0, "optB88-vdW": -1.0, "BEEF-vdW": -0.6}}, "note": "An added molecule's energy is a small difference between two layers, which magnifies their errors several times."}, "structure_of_one_layer": {"molecules_per_nm²": 4.51, "cell_Å": [[6.32, 3.705, 0.0], [-5.65, 3.705, 0.0], [0.0, 0.0, 30.0]], "atoms_Å": ["O -3.97 3.23 1.00 held", "O 5.03 4.15 1.45 held", "O -1.21 4.24 1.54 held", "Zr -2.44 2.35 1.90 held", "O 2.58 4.36 1.93 held", "Zr 3.83 2.60 2.15 held", "Zr 0.66 3.83 2.43 held", "O 1.80 2.03 2.14 held", "Zr 0.59 0.35 2.43 held", "O 0.23 5.85 2.95 held", "O -0.56 2.26 3.15 held", "O -3.38 3.10 3.50 held", "O 3.77 2.96 4.15", "O 1.05 3.92 4.53", "O 0.24 0.31 4.75", "Zr -0.11 5.78 5.07", "O -1.40 4.17 5.21", "Zr -0.28 2.31 5.33", "Zr -3.37 3.58 5.51", "O -2.23 1.72 5.61", "Zr 2.80 3.85 5.80", "O 1.78 1.88 6.09", "O 1.65 5.69 6.34", "O 4.54 2.90 6.67", "O -0.22 2.81 7.37", "O -3.04 3.67 7.66", "O 2.42 3.73 7.91", "Zr 1.49 1.79 8.27", "O 0.25 0.17 8.61", "Zr 2.07 5.77 8.51", "Zr 4.55 3.28 8.68", "O 0.15 5.17 8.99", "Zr -1.31 3.60 8.96", "O -2.20 1.57 8.95", "O -2.36 5.45 9.35", "O 0.36 2.61 9.99", "S -1.50 -0.09 11.54", "C -0.99 -1.69 12.26", "C -1.00 -1.67 13.78", "H -1.63 -2.48 11.84", "H 0.02 -1.85 11.85", "H -0.36 -0.87 14.17", "H -0.64 -2.63 14.18", "H -2.02 -1.50 14.17", "S 2.54 -0.82 10.92", "C 1.96 0.47 12.09", "C 2.36 0.09 13.51", "H 2.40 1.43 11.77", "H 0.87 0.57 12.02", "H 1.90 -0.86 13.81", "H 2.05 0.87 14.23", "H 3.45 -0.04 13.60", "H -2.81 -0.10 11.89", "H 0.08 1.91 10.60"]}, "run_times": ["rev-vdW-DF2 relaxation of a molecule in VASP, with the learned potential PET-MAD-S choosing the steps, 2 runs (9 atoms): 448 to 535 s each on 8 vCPUs (AMD EPYC, Intel Xeon).", "single points of a molecule in VASP, in rev-vdW-DF2, optB88-vdW, BEEF-vdW (9 atoms): 409 s on 8 vCPUs (AMD EPYC).", "single points of a molecule in VASP, in r²SCAN+rVV10 (9 atoms): 461 s on 8 vCPUs (AMD EPYC).", "search over packings with the learned potential PET-MAD-S and D3, 5 runs (54 atoms): 381 to 481 s each on 32 vCPUs (AMD EPYC).", "rev-vdW-DF2 relaxation in VASP, with the learned potential PET-MAD-S choosing the steps, 3 runs (54 atoms): 304 to 468 s each on 32 vCPUs (AMD EPYC).", "rev-vdW-DF2 relaxation in VASP, with the learned potential PET-MAD-S choosing the steps, 8 runs (36 to 45 atoms): 500 to 1,233 s each on 16 vCPUs (AMD EPYC, Intel Xeon).", "single points in VASP, in rev-vdW-DF2, optB88-vdW, BEEF-vdW (54 atoms): 596 s on 32 vCPUs (AMD EPYC).", "single points in VASP, in r²SCAN+rVV10, 3 runs (36 to 54 atoms): 540 to 995 s each on 32 vCPUs (AMD EPYC).", "single points in VASP, in rev-vdW-DF2, with spin (54 atoms): 330 s on 32 vCPUs (AMD EPYC).", "single points in VASP, in rev-vdW-DF2, optB88-vdW, BEEF-vdW, 2 runs (36 to 45 atoms): 608 to 727 s each on 16 vCPUs (AMD EPYC).", "search over packings with the learned potential PET-MAD-S and D3, 5 runs (45 atoms): 152 to 198 s each on 16 vCPUs (AMD EPYC, Intel Xeon).", "single points in VASP, in rev-vdW-DF2, with spin (45 atoms): 334 s on 16 vCPUs (AMD EPYC)."]}